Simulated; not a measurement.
{"property": "ideal shear strength", "host": "CdS", "host_structure": "wurtzite", "load": "shear on (0 0 0 1) along [2 -1 -1 0]", "series": ["Ideal strengths of wurtzite CdS", "The ideal strength of wurtzite crystals in shear on (0 0 0 1) along [2 -1 -1 0]"], "definition": "The crystal's (0 0 0 1) planes, whose normal is z, are sheared evenly towards [2 -1 -1 0], which is x, with its atoms and the other five stresses relaxed. The ideal strength is the first peak of the true stress against the engineering strain, along a path that keeps the cell's periodicity and the symmetry that the load leaves. It is an upper bound for a crystal with no defects, and real ones usually fail far below it.", "method": "r²SCAN, PBEsol and RPBE each relaxed the crystal and followed its own path, in VASP 6.6.1 (a patched build), in a cell of 4 atoms with 1,152 k-points and Gaussian smearing of 0.1 eV. All values are from plane waves to 600 eV and the PAW datasets Cd_GW and S_h. Stresses were corrected for the basis's Pulay stress. An optimiser of ours relaxed whatever the load's symmetry leaves free, until what was left should change the stress by about 1% or 0.02 GPa, though a point, even the peak, can be some 6% high where the crystal is about to give way. The highest point was then nudged, within that symmetry, and relaxed again more tightly. A fall of under 2% or 0.03 GPa isn't counted as a peak. The peak is the highest calculated point, so its strain can be off by half a step, and its stress can be about 2% low. HSE06 is a single point at r²SCAN's peak, on 81 k-points. Its stress is the slope of its energy along that path, with r²SCAN's change to the finer mesh added, so it only estimates its own peak. The runs had no spin. r²SCAN's path was tested near its highest stress, and further back if it was unstable there. The test took the phonons by finite displacements (Phonopy), at the 8 wavevectors of a supercell of 32 atoms with 24 k-points, and long waves in every direction from the elastic constants under that stress. It misses instabilities at other wavevectors, and any that has healed by that strain. Wavevectors are in the conventional cell's reciprocal vectors. Gaps are those on the k-mesh. There is no spin–orbit coupling, zero-point motion or temperature.", "known_errors": "On the cases calculated so far, the main method missed its check against published measurements, most of them taken from abstracts or at second hand: a crystal's lowest limit in shear differed from the stress at an indenter's first pop-in by 38% (1.9 GPa) at the median of 22 crystals, and was the higher in 12, and the order was right in 83% of the pairs whose measurements differ by over 30%. In a sample of cases, a finer k-mesh with less smearing moved most peaks by under 1%, but several metals' by up to 7%. Where a curve pauses, the mesh can also decide whether that pause counts as the first peak, and so change the value severalfold. Single points in a second code, our DFT code, on the same structures gave most peak stresses within 2%, and all over 1 GPa within 6%. Where PBEsol's peak was estimated in the same way as HSE06's, as a test, it missed that functional's own by 1% at the median, but by over 10% in a few cases.", "peak_stress_GPa": {"r2SCAN": 2.71, "PBEsol": 2.76, "RPBE": 3.1, "HSE06": 3.24}, "agreement": "The methods span 0.53 GPa, or 18% of their mean size.", "strain_at_the_peak_percent": {"r2SCAN": 28.0, "PBEsol": 28.0, "RPBE": 31.5}, "how_the_path_ends": {"r2SCAN, PBEsol and RPBE": "The stress passes through a smooth peak."}, "earlier_instability": "In r²SCAN no tested phonon or long wave is clearly unstable at a strain of 24.5%, where the stress is 99% of its highest.", "peak_stress_over_modulus_under_this_load_r2SCAN": 0.182, "unstrained_crystal": {"space_group": "P6_3mc (186)", "conventional_cell_to_which_the_indices_refer": {"r2SCAN": {"a_ang": 4.162, "c_ang": 6.763, "gamma": 120.0}, "PBEsol": {"a_ang": 4.124, "c_ang": 6.712, "gamma": 120.0}, "RPBE": {"a_ang": 4.254, "c_ang": 6.921, "gamma": 120.0}}, "modulus_under_this_load_from_the_elastic_constants_r2SCAN_GPa": 14.8, "the_same_from_a_parabola_through_the_path's_first_three_points_r2SCAN_GPa": 15.0, "structure_r2SCAN": {"cell_ang": [[4.162, 0.0, 0.0], [-2.081, 3.604, 0.0], [0.0, 0.0, 6.763]], "atoms_ang": ["Cd 0.000 2.403 0.000", "Cd 2.081 1.201 3.382", "S 0.000 2.403 2.549", "S 2.081 1.201 5.931"]}}, "path_r2SCAN": {"columns": ["strain_percent", "stress_GPa", "energy_meV_per_atom", "volume_change_percent", "strain_along_z_percent", "the_Cd–S_bond_that_stretches_most_ang", "gap_eV"], "rows": ["0.0 | 0.0 | 0.0 | 0.0 | 0.0 | 2.549 | 1.62", "1.4 | 0.21 | 0.2 | 0.0 | 0.0 | 2.549 | 1.61", "3.5 | 0.52 | 1.4 | -0.1 | 0.0 | 2.55 | 1.58", "7.0 | 1.02 | 5.7 | -0.2 | 0.0 | 2.552 | 1.51", "10.5 | 1.48 | 12.7 | -0.5 | 0.0 | 2.555 | 1.44", "14.0 | 1.89 | 22.2 | -0.9 | 0.0 | 2.559 | 1.38", "17.5 | 2.24 | 33.9 | -1.5 | 0.0 | 2.565 | 1.32", "21.0 | 2.5 | 47.5 | -2.2 | -0.1 | 2.571 | 1.27", "24.5 | 2.67 | 62.4 | -3.1 | -0.4 | 2.578 | 1.24", "28.0 | 2.71 | 78.0 | -4.2 | -0.7 | 2.585 | 1.22", "29.8 | 2.67 | 85.9 | -4.8 | -0.8 | 2.588 | 1.22", "31.5 | 2.57 | 93.5 | -5.4 | -1.1 | 2.592 | 1.21"]}, "tests_of_stability_r2SCAN": {"columns": ["strain_percent", "lowest_phonon", "stiffness_of_the_softest_long_wave_GPa"], "rows": ["24.5 | 0.71 THz at q = (0, 0, 0.5) | 3.2"]}, "path_PBEsol_strain_percent_and_stress_GPa": "0.0 0.0; 1.4 0.21; 3.5 0.53; 7.0 1.03; 10.5 1.51; 14.0 1.93; 17.5 2.29; 21.0 2.57; 24.5 2.74; 28.0 2.76; 29.8 2.72; 31.5 2.6", "path_RPBE_strain_percent_and_stress_GPa": "0.0 0.0; 1.4 0.21; 3.5 0.53; 7.0 1.04; 10.5 1.52; 14.0 1.97; 17.5 2.36; 21.0 2.68; 24.5 2.93; 28.0 3.08; 31.5 3.1; 33.2 3.05; 35.0 2.96", "at_the_highest_stress_r2SCAN": {"space_group": "Cc (9)", "stresses_xx_yy_zz_yz_xz_xy_GPa_tension_positive": [0.0, 0.0, 0.01, 0.0, 2.71, 0.0], "bonds_in_the_cell_with_their_lengths_unstrained_and_here_ang": ["2 Cd–S: 2.55 to 2.59", "2 Cd–S: 2.54 to 2.57", "2 Cd–S: 2.54 to 2.55", "2 Cd–S: 2.54 to 2.53"], "structure": {"cell_ang": [[3.933, 0.0, 0.0], [-1.967, 3.678, 0.0], [1.894, 0.0, 6.718]], "atoms_ang": ["Cd -0.109 2.402 0.065", "Cd 2.805 1.276 3.424", "S 0.823 2.610 2.468", "S 3.736 1.069 5.827"]}}, "gaps_there_on_HSE06's_mesh_eV": {"HSE06": 1.75, "r2SCAN": 1.22}, "run_times": ["r²SCAN relaxation of the crystal, in VASP (4 atoms): 217 s on 16 vCPUs (AMD EPYC).", "r²SCAN relaxations along the path, in VASP, 2 runs (4 atoms): 867 to 1,232 s each on 16 vCPUs (AMD EPYC, Intel Xeon).", "HSE06 single point at the peak, in VASP (4 atoms): 473 s on 32 vCPUs (AMD EPYC).", "r²SCAN single point at the peak, in VASP (4 atoms): 20 s on 16 vCPUs (AMD EPYC).", "r²SCAN phonons and stiffness of the unstrained crystal, in VASP (32 atoms): 2,111 s on 32 vCPUs (AMD EPYC).", "r²SCAN phonons and stiffness of the strained crystal, in VASP (32 atoms): 4,528 s on 32 vCPUs (AMD EPYC).", "PBEsol relaxation of the crystal, in VASP (4 atoms): 63 s on 16 vCPUs (AMD EPYC).", "PBEsol relaxations along the path, in VASP (4 atoms): 783 s on 16 vCPUs (AMD EPYC).", "RPBE relaxation of the crystal, in VASP (4 atoms): 81 s on 16 vCPUs (AMD EPYC).", "RPBE relaxations along the path, in VASP (4 atoms): 970 s on 16 vCPUs (AMD EPYC)."]}